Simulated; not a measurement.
{"material": "F-43m AlAs(110) on Fdd2 PtF₄(110)", "family": "junctions of semiconductors and insulators", "design": {"substrate": "PtF4", "film": "AlAs", "fit": 1}, "method": "One abrupt interface between two stoichiometric slabs in vacuum, at 0 K, with the film strained to the substrate. Indices are on the axes of each space group's standard setting. Each crystal was relaxed beforehand in r²SCAN+rVV10 in VASP. The learned potential PET-MAD ranked its faces and endings, and with D3 chose the arrangement, and but for magnetic metals and some other magnets set the film's thinning and inner displacements and each slab's far face, which DFT holds as they are. r²SCAN+rVV10 in our DFT code (PAW, 480 eV, dipole correction) relaxed up to 6 Å on each side of the interface, and the same atoms of each slab alone, for up to three pairs of endings. The values are those of the pair with the highest work of separation less the cost of its two cuts, which is the potential's less what the bare slabs gain in DFT. Band edges are those of the unstrained bulk crystals in HSE06, plus any spin–orbit shift from r²SCAN in VASP, lined up by the atoms' potentials in each slab's middle, and followed to the interface along any field there.", "check_against_measurements": {"summary": "The valence offsets were compared with published measurements on 103 pairs, whatever face was measured, and the conduction offsets on 40, many of them derived from measured gaps. They were 0.91 and 0.93 eV off (root mean square). Half of the valence offsets were within 0.38 eV, but 19 missed by over 1 eV, and the worst by 3.9 eV. Sorted afterwards, those with a face that is said to be made neutral by a partly filled plane, or with a warning of a field, did no better than predicting no change, and those with a gap of over 6 eV were about 1.2 eV off. The work and the dipole are unchecked. About a fifth of the library was added after this comparison: most of its magnets, ordered alloys and semimetals, every crystal of over 24 atoms, and those with Pr, Nd or a noble gas.", "properties": {"valence offset": {"bar": "missed, with a mean error in a change of 0.92 eV, against a bar of 0.35 and 1.76 for predicting no change", "least_change_taken_as_resolved": "0.95 eV"}, "conduction offset": {"bar": "missed, with a mean error in a change of 0.70 eV, against a bar of 0.35 and 1.42 for predicting no change", "least_change_taken_as_resolved": "0.95 eV"}}}, "known_limit": "Our DFT code often warns that a k-mesh, which is shifted off Γ, lacks the crystal's symmetry. For 107 bulk crystals with that warning, the HSE06 gaps were within 0.1 eV of VASP's. Its effect on the slabs is untested.", "warnings": ["Nothing tests how far the two crystals would react in time, or whether this interface could be grown. Other faces, endings or oxygen contents can give very different values."], "caution": "Some of these results are doubtful; see the notes after them.", "substrate": {"formula": "PtF4", "space_group": "Fdd2", "lattice_lengths_A": [9.236, 9.595, 5.534], "face": "(110)", "cells_in_the_ending": 1, "outer_planes_before_relaxing": "F, F at 0.6 Å, Pt₂F₂ at 1.8 Å, F₂ at 2.2 Å (the cut goes through a plane of F₂, and leaves it partly filled, with F)", "on_the_relaxed_bare_face": "each element's outermost atom lies at a depth of 0.0 Å for F and 1.9 Å for Pt", "hse06_gap_eV": 3.3, "r2scan_rvv10_gap_without_spin_orbit_coupling_eV": 1.82, "spin_orbit_coupling_included": true, "bare_ionisation_energy_eV": 9.98, "bare_electron_affinity_eV": 6.68}, "film": {"formula": "AlAs", "space_group": "F-43m", "lattice_lengths_A": [5.667, 5.667, 5.667], "face": "(110)", "cells_in_the_ending": 1, "outer_planes_before_relaxing": "AlAs, AlAs at 2.0 Å", "on_the_relaxed_bare_face": "each element's outermost atom lies at a depth of 0.0 Å for As and 0.7 Å for Al", "note": "The lattice lengths are the unstrained crystal's, and the bare levels the strained film's.", "hse06_gap_eV": 1.98, "r2scan_rvv10_gap_without_spin_orbit_coupling_eV": 1.76, "spin_orbit_coupling_included": true, "bare_ionisation_energy_eV": 5.7, "bare_electron_affinity_eV": 3.72}, "fit": "5 cells of AlAs(110) on 3 of PtF₄(110), with [001] along [001], in 110.5 Å² and 270 atoms; the film is strained by −0.3% and −2.4% in the plane and +1.1% along its normal", "values": {"valence_offset_eV": 1.6, "conduction_offset_eV": 0.28, "work_of_separation_J_per_m2": 2.75, "shortest_distance_across_A": 1.66, "interface_dipole_eV": -2.69, "alignment": "staggered (type II), with the lower conduction edge in PtF₄ and the higher valence edge in AlAs"}, "standard_errors": {}, "definitions": {"valence_offset_eV": "The film's valence edge less the substrate's.", "conduction_offset_eV": "The film's conduction edge less the substrate's.", "work_of_separation_J_per_m2": "The energy to part the interface into two relaxed slabs, with the film still strained.", "shortest_distance_across_A": "The shortest distance between an atom of the substrate and one of the film.", "interface_dipole_eV": "How far joining raises the film's levels against the substrate's, from where a common vacuum level puts them."}, "search": ["the learned potential PET-MAD, with D3's dispersion, relaxed 32 placings, and has a work of separation of 2.88 J/m² for this one", "PtF₄ ends, before relaxing and in one cell of its face, in F, F at 0.6 Å, Pt₂F₂ at 1.8 Å, F₂ at 2.2 Å (the cut goes through a plane of F₂, and leaves it partly filled, with F)", "AlAs ends, before relaxing and in one cell of its face, in AlAs, AlAs at 2.0 Å"], "other_endings": [], "bonding": "shortest distance across 1.66 Å (Al–F, the film's atom first); contacts within 1.17 times their covalent radii and 0.7 Å of both atoms' shortest: Al–F 10.9 per nm² at 1.66–1.88 Å, As–F 0.9 per nm² at 1.90 Å, As–Pt 2.7 per nm² at 2.39–2.53 Å", "structure": {"cell_A": [[5.534, 0.0, 0.0], [0.0, 19.977, 0.0], [0.0, 0.0, 51.2]], "symbols": "F F F F Pt Pt F F F F F F F F Pt Pt F F F F F F F F Pt Pt F F F F F F F F Pt Pt F F F F F F F F Pt Pt F F F F F F F F Pt Pt F F F F F F F F Pt Pt F F F F F F F F Pt Pt F F F F F F F F Pt Pt F F F F F F F F Pt Pt F F F F F F F F Pt Pt F F F F F F F F Pt Pt F F F F F F F F Pt Pt F F F F F F F F Pt Pt F F F F F F F F Pt Pt F F F F F F F F Pt Pt F F F F F F F F Pt Pt F F F F F F F F Pt Pt F F F F Al As Al As Al As Al As Al As Al As Al As Al As Al As Al As Al As Al As Al As Al As Al As Al As Al As Al As Al As Al As Al As Al As Al As Al As Al As Al As Al As Al As Al As Al As Al As Al As Al As Al As Al As Al As Al As Al As Al As Al As Al As Al As Al As Al As Al As", "substrate_atoms": 180, "positions_from_the_learned_potential_A": [[4.12, 5.76, 6.81], [3.24, 2.82, 6.88], [5.43, 0.72, 8.49], [2.69, 0.7, 8.43], [2.77, 2.65, 8.65], [4.16, 6.0, 8.67], [2.7, 4.6, 8.85], [5.44, 4.63, 8.86], [3.84, 2.45, 10.19], [1.38, 2.5, 10.19], [4.1, 6.28, 10.68], [1.27, 6.31, 10.75], [2.65, 4.17, 11.9], [5.44, 4.18, 11.84], [5.51, 6.12, 12.1], [1.39, 2.81, 12.12], [5.44, 1.42, 12.33], [2.66, 1.46, 12.41], [1.25, 5.94, 13.49], [4.03, 5.94, 13.5], [1.26, 3.15, 14.06], [4.01, 3.16, 14.06], [5.4, 0.99, 15.18], [2.65, 1.0, 15.18], [2.74, 2.95, 15.44], [4.12, 6.28, 15.44], [2.65, 4.9, 15.7], [5.4, 4.91, 15.7], [4.01, 2.74, 16.82], [1.26, 2.74, 16.83], [4.03, 6.61, 17.38], [1.25, 6.62, 17.39], [2.63, 4.44, 18.5], [5.41, 4.45, 18.51], [5.5, 6.4, 18.77], [1.35, 3.08, 18.77], [5.41, 1.7, 19.03], [2.63, 1.71, 19.03], [1.25, 6.19, 20.14], [4.03, 6.2, 20.15], [1.26, 3.41, 20.71], [4.01, 3.41, 20.72], [5.36, 1.21, 21.92], [2.6, 1.23, 21.83], [2.73, 3.17, 22.06], [4.14, 6.43, 22.14], [2.63, 5.1, 22.28], [5.37, 5.02, 22.24], [3.94, 3.0, 23.51], [1.25, 2.94, 23.38], [3.87, 0.13, 24.01], [0.57, 1.01, 24.83], [2.68, 4.25, 25.75], [5.49, 4.48, 25.9], [5.5, 6.38, 25.57], [1.5, 2.64, 25.27], [5.18, 1.24, 27.15], [2.35, 0.6, 26.68], [1.47, 6.52, 26.93], [1.55, 2.89, 27.33], [4.12, 12.41, 6.81], [3.24, 9.48, 6.88], [5.43, 7.38, 8.49], [2.69, 7.36, 8.43], [2.77, 9.31, 8.65], [4.16, 12.65, 8.67], [2.7, 11.26, 8.85], [5.44, 11.29, 8.86], [3.84, 9.11, 10.19], [1.38, 9.16, 10.19], [4.1, 12.94, 10.68], [1.27, 12.97, 10.75], [2.65, 10.83, 11.9], [5.44, 10.84, 11.84], [5.51, 12.78, 12.1], [1.39, 9.47, 12.12], [5.44, 8.08, 12.33], [2.66, 8.12, 12.41], [1.25, 12.6, 13.49], [4.03, 12.6, 13.5], [1.26, 9.81, 14.06], [4.01, 9.82, 14.06], [5.4, 7.65, 15.18], [2.65, 7.65, 15.18], [2.74, 9.61, 15.44], [4.12, 12.94, 15.44], [2.65, 11.56, 15.7], [5.4, 11.57, 15.7], [4.01, 9.4, 16.82], [1.26, 9.4, 16.83], [4.03, 13.27, 17.38], [1.25, 13.27, 17.39], [2.63, 11.1, 18.5], [5.41, 11.11, 18.51], [5.5, 13.06, 18.77], [1.35, 9.73, 18.77], [5.41, 8.36, 19.03], [2.63, 8.37, 19.03], [1.25, 12.85, 20.14], [4.03, 12.86, 20.15], [1.26, 10.07, 20.71], [4.01, 10.07, 20.72], [5.46, 7.78, 22.02], [2.73, 7.93, 22.02], [2.72, 9.91, 22.1], [4.1, 13.16, 22.16], [2.57, 11.85, 22.23], [5.34, 11.77, 22.28], [3.92, 9.85, 23.56], [1.18, 10.01, 23.41], [4.09, 6.28, 24.17], [1.32, 6.28, 24.13], [2.34, 11.21, 26.15], [4.97, 11.48, 26.57], [5.28, 13.26, 25.82], [1.12, 9.74, 25.34], [5.46, 8.29, 24.91], [3.16, 8.2, 25.65], [1.34, 13.32, 27.1], [1.1, 9.02, 27.23], [4.12, 19.07, 6.81], [3.24, 16.14, 6.88], [5.43, 14.03, 8.49], [2.69, 14.02, 8.43], [2.77, 15.97, 8.65], [4.16, 19.31, 8.67], [2.7, 17.92, 8.85], [5.44, 17.95, 8.86], [3.84, 15.77, 10.19], [1.38, 15.82, 10.19], [4.1, 19.6, 10.68], [1.27, 19.63, 10.75], [2.65, 17.49, 11.9], [5.44, 17.5, 11.84], [5.51, 19.44, 12.1], [1.39, 16.13, 12.12], [5.44, 14.74, 12.33], [2.66, 14.78, 12.41], [1.25, 19.26, 13.49], [4.03, 19.26, 13.5], [1.26, 16.47, 14.06], [4.01, 16.48, 14.06], [5.4, 14.3, 15.18], [2.65, 14.31, 15.18], [2.74, 16.27, 15.44], [4.12, 19.6, 15.44], [2.65, 18.22, 15.7], [5.4, 18.23, 15.7], [4.01, 16.05, 16.82], [1.26, 16.06, 16.83], [4.03, 19.93, 17.38], [1.25, 19.93, 17.39], [2.63, 17.76, 18.5], [5.41, 17.77, 18.51], [5.5, 19.72, 18.77], [1.35, 16.39, 18.77], [5.41, 15.02, 19.03], [2.63, 15.03, 19.03], [1.25, 19.51, 20.14], [4.03, 19.52, 20.15], [1.26, 16.73, 20.71], [4.01, 16.73, 20.72], [5.45, 14.46, 22.08], [2.64, 14.58, 21.94], [2.71, 16.54, 22.05], [4.06, 19.85, 22.12], [2.59, 18.48, 22.3], [5.39, 18.56, 22.44], [3.9, 16.32, 23.49], [1.16, 16.51, 23.32], [3.94, 13.2, 24.28], [1.02, 12.64, 24.43], [2.29, 18.15, 25.41], [5.09, 17.78, 25.05], [5.02, 19.44, 26.11], [1.17, 16.62, 25.27], [5.45, 15.09, 25.1], [2.84, 15.62, 25.84], [1.34, 18.7, 28.12], [1.14, 16.43, 27.26], [3.41, 8.33, 43.7], [4.55, 10.32, 44.39], [0.19, 10.32, 42.23], [1.59, 8.32, 42.1], [2.99, 8.33, 40.09], [4.39, 10.32, 40.13], [0.2, 10.32, 38.09], [1.59, 8.33, 38.09], [2.97, 8.32, 36.06], [4.36, 10.32, 36.06], [0.2, 10.32, 34.04], [1.59, 8.33, 34.04], [3.02, 8.3, 32.07], [4.27, 10.34, 32.16], [5.48, 10.21, 30.08], [1.73, 8.51, 30.03], [2.61, 7.93, 27.19], [3.52, 9.74, 28.61], [3.41, 12.32, 43.7], [4.55, 14.32, 44.39], [0.19, 14.32, 42.23], [1.59, 12.32, 42.1], [2.99, 12.32, 40.09], [4.39, 14.32, 40.13], [0.2, 14.32, 38.09], [1.59, 12.32, 38.09], [2.97, 12.32, 36.06], [4.36, 14.32, 36.06], [0.2, 14.32, 34.04], [1.59, 12.32, 34.04], [2.85, 12.31, 31.93], [4.33, 14.27, 32.0], [0.1, 14.25, 29.9], [1.37, 12.19, 29.94], [2.53, 12.03, 27.7], [4.09, 13.95, 27.94], [3.41, 16.32, 43.7], [4.55, 18.31, 44.39], [0.19, 18.31, 42.23], [1.59, 16.31, 42.1], [2.99, 16.32, 40.09], [4.39, 18.32, 40.13], [0.2, 18.31, 38.09], [1.59, 16.32, 38.09], [2.97, 16.32, 36.06], [4.36, 18.31, 36.06], [0.2, 18.31, 34.04], [1.59, 16.32, 34.04], [2.97, 16.3, 31.99], [4.45, 18.25, 31.94], [0.39, 18.25, 29.71], [1.66, 16.16, 29.96], [2.91, 16.07, 27.67], [4.18, 18.19, 27.99], [3.41, 0.34, 43.7], [4.55, 2.33, 44.39], [0.19, 2.33, 42.23], [1.59, 0.33, 42.1], [2.99, 0.34, 40.09], [4.39, 2.33, 40.13], [0.2, 2.33, 38.09], [1.59, 0.33, 38.09], [2.97, 0.33, 36.06], [4.36, 2.33, 36.06], [0.2, 2.33, 34.04], [1.59, 0.33, 34.04], [3.09, 0.28, 32.11], [4.31, 2.4, 32.1], [0.29, 2.46, 30.18], [1.5, 0.4, 30.35], [2.59, 0.0, 28.22], [4.14, 2.06, 28.47], [3.41, 4.33, 43.7], [4.55, 6.33, 44.39], [0.19, 6.33, 42.23], [1.59, 4.33, 42.1], [2.99, 4.33, 40.09], [4.39, 6.33, 40.13], [0.2, 6.33, 38.09], [1.59, 4.33, 38.09], [2.97, 4.33, 36.06], [4.36, 6.33, 36.06], [0.2, 6.33, 34.04], [1.59, 4.33, 34.04], [2.98, 4.43, 31.98], [4.5, 6.38, 31.89], [0.29, 6.34, 29.69], [1.77, 4.38, 29.87], [2.98, 4.03, 27.48], [4.22, 6.19, 27.79]], "relaxed_positions_A": [[4.12, 5.76, 6.81], [3.24, 2.82, 6.88], [5.43, 0.72, 8.49], [2.69, 0.7, 8.43], [2.77, 2.65, 8.65], [4.16, 6.0, 8.67], [2.7, 4.6, 8.85], [5.44, 4.63, 8.86], [3.84, 2.45, 10.19], [1.38, 2.5, 10.19], [4.1, 6.28, 10.68], [1.27, 6.31, 10.75], [2.65, 4.17, 11.9], [5.44, 4.18, 11.84], [5.51, 6.12, 12.1], [1.39, 2.81, 12.12], [5.44, 1.42, 12.33], [2.66, 1.46, 12.41], [1.25, 5.94, 13.49], [4.03, 5.94, 13.5], [1.26, 3.15, 14.06], [4.01, 3.16, 14.06], [5.4, 0.99, 15.18], [2.65, 1.0, 15.18], [2.74, 2.95, 15.44], [4.12, 6.28, 15.44], [2.65, 4.9, 15.7], [5.4, 4.91, 15.7], [4.01, 2.74, 16.82], [1.26, 2.74, 16.83], [4.03, 6.61, 17.38], [1.25, 6.62, 17.39], [2.63, 4.44, 18.5], [5.41, 4.45, 18.51], [5.5, 6.4, 18.77], [1.35, 3.08, 18.77], [5.41, 1.7, 19.03], [2.63, 1.71, 19.03], [1.25, 6.19, 20.14], [4.03, 6.2, 20.15], [1.26, 3.41, 20.71], [4.01, 3.41, 20.72], [5.3, 1.24, 21.93], [2.56, 1.23, 21.8], [2.72, 3.16, 22.06], [4.14, 6.43, 22.13], [2.64, 5.1, 22.29], [5.35, 5.01, 22.25], [3.9, 3.0, 23.52], [1.24, 2.92, 23.36], [3.77, 0.16, 23.98], [0.54, 0.95, 24.81], [2.69, 4.21, 25.81], [5.55, 4.43, 25.78], [5.5, 6.35, 25.53], [1.46, 2.61, 25.27], [5.17, 1.21, 27.14], [2.36, 0.58, 26.67], [1.49, 6.43, 26.87], [1.48, 2.84, 27.35], [4.12, 12.41, 6.81], [3.24, 9.48, 6.88], [5.43, 7.38, 8.49], [2.69, 7.36, 8.43], [2.77, 9.31, 8.65], [4.16, 12.65, 8.67], [2.7, 11.26, 8.85], [5.44, 11.29, 8.86], [3.84, 9.11, 10.19], [1.38, 9.16, 10.19], [4.1, 12.94, 10.68], [1.27, 12.97, 10.75], [2.65, 10.83, 11.9], [5.44, 10.84, 11.84], [5.51, 12.78, 12.1], [1.39, 9.47, 12.12], [5.44, 8.08, 12.33], [2.66, 8.12, 12.41], [1.25, 12.6, 13.49], [4.03, 12.6, 13.5], [1.26, 9.81, 14.06], [4.01, 9.82, 14.06], [5.4, 7.65, 15.18], [2.65, 7.65, 15.18], [2.74, 9.61, 15.44], [4.12, 12.94, 15.44], [2.65, 11.56, 15.7], [5.4, 11.57, 15.7], [4.01, 9.4, 16.82], [1.26, 9.4, 16.83], [4.03, 13.27, 17.38], [1.25, 13.27, 17.39], [2.63, 11.1, 18.5], [5.41, 11.11, 18.51], [5.5, 13.06, 18.77], [1.35, 9.73, 18.77], [5.41, 8.36, 19.03], [2.63, 8.37, 19.03], [1.25, 12.85, 20.14], [4.03, 12.86, 20.15], [1.26, 10.07, 20.71], [4.01, 10.07, 20.72], [5.43, 7.8, 22.0], [2.72, 7.93, 22.01], [2.72, 9.92, 22.09], [4.12, 13.16, 22.14], [2.59, 11.86, 22.24], [5.34, 11.76, 22.3], [3.89, 9.87, 23.58], [1.19, 10.02, 23.39], [4.06, 6.31, 24.15], [1.26, 6.33, 24.06], [2.38, 11.19, 26.11], [5.14, 11.47, 26.36], [5.35, 13.29, 25.73], [1.13, 9.7, 25.32], [5.42, 8.29, 24.92], [3.08, 8.15, 25.62], [1.36, 13.33, 27.01], [1.08, 8.95, 27.22], [4.12, 19.07, 6.81], [3.24, 16.14, 6.88], [5.43, 14.03, 8.49], [2.69, 14.02, 8.43], [2.77, 15.97, 8.65], [4.16, 19.31, 8.67], [2.7, 17.92, 8.85], [5.44, 17.95, 8.86], [3.84, 15.77, 10.19], [1.38, 15.82, 10.19], [4.1, 19.6, 10.68], [1.27, 19.63, 10.75], [2.65, 17.49, 11.9], [5.44, 17.5, 11.84], [5.51, 19.44, 12.1], [1.39, 16.13, 12.12], [5.44, 14.74, 12.33], [2.66, 14.78, 12.41], [1.25, 19.26, 13.49], [4.03, 19.26, 13.5], [1.26, 16.47, 14.06], [4.01, 16.48, 14.06], [5.4, 14.3, 15.18], [2.65, 14.31, 15.18], [2.74, 16.27, 15.44], [4.12, 19.6, 15.44], [2.65, 18.22, 15.7], [5.4, 18.23, 15.7], [4.01, 16.05, 16.82], [1.26, 16.06, 16.83], [4.03, 19.93, 17.38], [1.25, 19.93, 17.39], [2.63, 17.76, 18.5], [5.41, 17.77, 18.51], [5.5, 19.72, 18.77], [1.35, 16.39, 18.77], [5.41, 15.02, 19.03], [2.63, 15.03, 19.03], [1.25, 19.51, 20.14], [4.03, 19.52, 20.15], [1.26, 16.73, 20.71], [4.01, 16.73, 20.72], [5.46, 14.47, 22.03], [2.68, 14.58, 21.9], [2.71, 16.55, 22.05], [4.01, 19.86, 22.11], [2.55, 18.48, 22.29], [5.32, 18.55, 22.42], [3.89, 16.33, 23.49], [1.16, 16.5, 23.29], [3.97, 13.25, 24.21], [1.1, 12.85, 24.29], [2.37, 18.12, 25.36], [5.19, 17.84, 24.97], [5.1, 19.44, 26.12], [1.21, 16.63, 25.23], [5.43, 15.16, 25.08], [2.83, 15.58, 25.83], [1.4, 18.62, 28.18], [1.16, 16.41, 27.22], [3.45, 8.3, 43.71], [4.59, 10.29, 44.4], [0.23, 10.29, 42.24], [1.63, 8.29, 42.11], [3.03, 8.3, 40.1], [4.43, 10.29, 40.14], [0.24, 10.29, 38.1], [1.63, 8.29, 38.1], [3.01, 8.29, 36.07], [4.4, 10.29, 36.07], [0.24, 10.29, 34.05], [1.63, 8.29, 34.05], [3.04, 8.25, 32.09], [4.3, 10.3, 32.16], [5.51, 10.12, 30.1], [1.75, 8.43, 30.03], [2.56, 7.87, 27.17], [3.55, 9.64, 28.61], [3.45, 12.29, 43.71], [4.59, 14.29, 44.4], [0.23, 14.28, 42.24], [1.63, 12.29, 42.11], [3.03, 12.29, 40.1], [4.43, 14.29, 40.14], [0.24, 14.29, 38.1], [1.63, 12.29, 38.1], [3.01, 12.29, 36.07], [4.4, 14.29, 36.07], [0.24, 14.29, 34.05], [1.63, 12.29, 34.05], [2.88, 12.27, 31.94], [4.37, 14.22, 31.98], [0.11, 14.17, 29.86], [1.4, 12.1, 29.9], [2.52, 12.01, 27.65], [4.14, 13.88, 27.84], [3.45, 16.29, 43.71], [4.59, 18.28, 44.4], [0.23, 18.28, 42.24], [1.63, 16.28, 42.11], [3.03, 16.29, 40.1], [4.43, 18.28, 40.14], [0.24, 18.28, 38.1], [1.63, 16.29, 38.1], [3.01, 16.28, 36.07], [4.4, 18.28, 36.07], [0.24, 18.28, 34.05], [1.63, 16.29, 34.05], [3.0, 16.25, 31.99], [4.49, 18.22, 31.93], [0.39, 18.21, 29.71], [1.66, 16.09, 29.95], [2.91, 16.02, 27.64], [4.22, 18.14, 27.92], [3.45, 0.3, 43.71], [4.59, 2.3, 44.4], [0.23, 2.3, 42.24], [1.63, 0.3, 42.11], [3.03, 0.3, 40.1], [4.43, 2.3, 40.14], [0.24, 2.3, 38.1], [1.63, 0.3, 38.1], [3.01, 0.3, 36.07], [4.4, 2.3, 36.07], [0.24, 2.3, 34.05], [1.63, 0.3, 34.05], [3.12, 0.26, 32.12], [4.35, 2.37, 32.11], [0.31, 2.45, 30.2], [1.52, 0.39, 30.35], [2.59, -0.04, 28.2], [4.14, 2.07, 28.49], [3.45, 4.3, 43.71], [4.59, 6.3, 44.4], [0.23, 6.29, 42.24], [1.63, 4.3, 42.11], [3.03, 4.3, 40.1], [4.43, 6.3, 40.14], [0.24, 6.3, 38.1], [1.63, 4.3, 38.1], [3.01, 4.3, 36.07], [4.4, 6.3, 36.07], [0.24, 6.3, 34.05], [1.63, 4.3, 34.05], [3.02, 4.4, 32.0], [4.54, 6.34, 31.9], [0.29, 6.3, 29.7], [1.78, 4.36, 29.88], [2.86, 3.99, 27.55], [4.26, 6.15, 27.73]], "largest_force_eV_per_A": 0.101}, "notes_on_the_results": {"warnings": ["The slab of PtF₄ carries a field, by which its levels are put 0.29 eV lower at the interface than in its middle. The values are less sure for that.", "Alone, the slab of PtF₄ has states deep in its gap, as a face that isn't fully reconstructed does. Its bare levels, the dipole and the work may therefore be far from a real surface's, and so may the line-up where the crystals hardly bond.", "The joined cell has next to no gap in r²SCAN, so the offsets depend on how the states there are filled.", "The joined cell has rearranged, moving an atom of F in PtF₄ by 1.8 Å and an atom of As in AlAs by 1.2 Å, and another search could end elsewhere.", "The crystals have begun to react or mix, and the values include that. These atoms have lost at least half of their shortest bonds to their own crystal, and are bonded to the other: 1 F of PtF₄ (from Pt to As) and 3 F of PtF₄ (from Pt to Al)."]}, "run_times": ["structure search with the learned potential PET-MAD and D3 (270 atoms): 1,242 s on 16 vCPUs (AMD EPYC).", "r²SCAN+rVV10 potentials and edges of a bulk crystal in our DFT code, 2 runs (2 to 10 atoms): 4 to 12 s each on 16 vCPUs (AMD EPYC).", "HSE06 band edges of a bulk crystal in our DFT code, 2 runs (2 to 10 atoms): 6 to 19 s each on 16 vCPUs (AMD EPYC).", "r²SCAN+rVV10 relaxation of a slab in our DFT code, 4 runs (90 to 270 atoms): 227 to 4,310 s each on 16 vCPUs (Intel Xeon).", "r²SCAN+rVV10 single point of a slab in our DFT code, 3 runs (90 to 270 atoms): 111 to 779 s each on 16 vCPUs (Intel Xeon)."]}